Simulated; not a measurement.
{"series": "Thermal ALD from Cu(acac)2 and Al(CH3CH(CH2)CH3)3", "what_changes": "the film or its face", "about": "These values are gathered from the members' own records, and the series may have further members that aren't given here. A pair of members is compared in the methods that have both. The methods disagree on it if two put it in opposite orders, each by more than any stated margin, and it's otherwise too close to tell if one is within that margin. Signs are counted likewise. A percentage is null where the mean size is within the margin. Agreement between methods doesn't show that they're right.", "quantities": [{"quantity": "the lowest temperature at which the precursor by itself goes on depositing its metal, or a carbide, nitride, oxide or phosphide of it, in K", "methods_and_checks": ["Our own mean-field simulations of thermal ALD on one face of the film, every 25 °C from 50 to 650 °C, with rate constants from plane-wave DFT: rev-vdW-DF2's structures and vibrations, and each functional's single points. Doses are 10 Pa of the precursor for 2 s and 100 Pa of each co-reactant for 10 s. optB88-vdW is close kin to rev-vdW-DF2, and RPBE has no dispersion, which can give a molecule a false barrier to landing. The model has only the film's own surface and buries free carbon only where a quantity says so, so it can miss the decomposition that ends a real window. It assumes that by-products never return, so that an uphill cycle can run, that a dose of Si or B limits itself, and that just one layer of a compound film can react in a cycle, and mixes freely. It also assumes that H and a co-reactant's own species don't crowd the precursor's, though in DFT's layers they do. Many windows rest on that, so a note gives rev-vdW-DF2's value with shared crowding where it differs. Each cycle has its own list of steps, whose choice can change a carbon-bearing precursor's growth hundreds of times, and decide whether there is any. A full layer can jam, since a step's products need their whole size in it, which can give a false lack of growth. Growth can be very sensitive to those sizes: making one residue 7% smaller cut one cycle's a hundredfold, and giving fragments that differ only in H their own sizes, in place of one, moved some onsets by over 200 K, in several functionals alike. Growth counts as the film's where it's near its composition, the precursor doesn't go on depositing with its residues, and no one foreign solid stays favoured, with over one atom a nm² of its foreign elements on the face, through all the doses (in unlimited growth, the precursor's) of the last cycle, or of most of the last ones where they swing. One usually is after some dose, so a real film may be impure. Growth doesn't count as self-limited where a longer dose of the precursor, or of a co-reactant with Al or Zn, was found to raise the deposit steeply, to several layers. All four functionals put every checked deposition from a halide, a carbonyl or RuO4 too far uphill, by about half of its enthalpy's mean size, so a lack of growth, or etching, may be false even where they agree. This model missed our pass mark against published processes (70% of each outcome right, and temperatures within 50 K, better than guessing their median and 75% in order). So did an earlier version, whose cases guided its changes. It ran at its own doses, on flat faces, and is fitted to no case, but wasn't built blind to any. Growth counted, self-limited or not, at any temperature that the paper tried, unless one foreign solid stayed favoured. The figures are rev-vdW-DF2's. Its new cases are too few for a pass. Of 6 processes that grew the metal, it grew it in 3, but all of those are just old cases with one more dose. In 6 that grew an oxide or a nitride, it grew no metal, but nothing else either. For 7 precursors, its temperatures of decomposition were a mean 219 K from the published ones (42% of the absolute temperature; +162 K with its sign), or 120 K (23%; +40 K) if their carbon can become graphite, against 85 K for guessing their median. Many of the published ones are only upper bounds, and one is disputed. On the old cases, which are no test of the changes, it grew the metal in 19 of the 24 that did (RPBE in 4, and rev-vdW-DF2 in 2 if every adsorbate crowds every other), and wrongly in 3 of the 11 that didn't. It was off by 78 K (16%; +58 K) in 18 lowest reported temperatures of growth, against 47 K for guessing, and by 267 K (50%; +255 K) in 8 of decomposition, or 126 K (24%; +37 K) with graphite, against 86 K. Temperatures outside 50 to 650 °C count as those ends, and without graphite 9 of the 15 precursors didn't decompose below 650 °C. Most of the processes that grew the metal burn the ligands of Ru, Rh or Ir, and none confirms the model's growth from a chloride, or of a silicide or an aluminide. The model also missed our pass mark on published processes for Co, Cu, Ni, Pt, W and four nitrides, with no silicide or aluminide among them. They were listed beforehand, but the model was then changed after runs on closely related cycles, and a few weren't calculated. In rev-vdW-DF2 it grew the metal in 13 of 15 that did (7 if every adsorbate crowds every other, and 4 in RPBE), though two of those were only a Cu precursor's own decomposition. The count stayed at 13 until more of nitrogen's steps were added, which made it 14, but that came after these results had been seen, so the gain is no test. It grew the metal in just 2 of 12 more that had been set aside as poorer tests. It grew a conducting nitride in 2 of 10 that did, and only from 450 °C. Of 28 that gave an oxide, another nitride or nothing, it wrongly grew the conductor in 11 (4 with that crowding), and nothing in 14. With O₂ or O₃ as the only co-reactant, all 12 processes of Co, Cu, Ni and W really gave oxides, but it gave the metal in 7. It was off by a mean 122 K (23% of the absolute temperature; +89 K with its sign) in 11 lowest reported temperatures of growth, most of all on the nitrides, against 79 K for guessing their median. In 11 temperatures of decomposition, many only bounds and none on Cu or Ni, it was off by 264 K (51%; +264 K), or 135 K (26%; +84 K) with graphite, against 66 K. Those figures count as 650 °C the 2 that didn't grow below that, and the 7 that didn't decompose (1 with graphite)."], "members": [{"member": "η₂-CuAl(001)", "note": "No temperature can be given in rev-vdW-DF2, r²SCAN+rVV10 and optB88-vdW. Any metal from the precursor by itself grows at this compound face's rates, though it would soon cover the face, so such growth may be false. As the precursor lands, a ligand already lets go of much of its hold on the metal, so its binding includes that, and its first barriers aren't those of the whole molecule. Whether a search finds such a form is partly chance, and can make similar precursors' binding differ by over 2 eV. The precursor's carbon has no sink in the model's main runs, so any that stays shuts the face, and limits the growth by assumption. A lack of deposition by the precursor alone, or a window's upper end, is therefore no sign that it's stable. In the other limit, if its carbon can also become graphite with no barrier, which may be too easy, the precursor alone still stops up to 650 °C in rev-vdW-DF2. Other residues, or fragments that don't reach bare C, can still shut the face, so that is no sign of stability either. Near or below the simulated amounts of O*, DFT's layers rebuild the face or react, so their saturation is unsure, and a real face may go on reacting.", "RPBE": 923.0}, {"member": "θ-CuAl₂(001)", "note": "No temperature can be given in rev-vdW-DF2, r²SCAN+rVV10, optB88-vdW and RPBE. As the precursor lands, a ligand already lets go of much of its hold on the metal, so its binding includes that, and its first barriers aren't those of the whole molecule. Whether a search finds such a form is partly chance, and can make similar precursors' binding differ by over 2 eV. The precursor's carbon has no sink in the model's main runs, so any that stays shuts the face, and limits the growth by assumption. A lack of deposition by the precursor alone, or a window's upper end, is therefore no sign that it's stable. In the other limit, if its carbon can also become graphite with no barrier, which may be too easy, the precursor alone still stops up to 650 °C in rev-vdW-DF2. Other residues, or fragments that don't reach bare C, can still shut the face, so that is no sign of stability either. Near or below the simulated amounts of O*, DFT's layers rebuild the face or react, so their saturation is unsure, and a real face may go on reacting."}, {"member": "θ-CuAl₂(101)", "note": "No temperature can be given in r²SCAN+rVV10. With shared crowding, none. Any metal from the precursor by itself grows at this compound face's rates, though it would soon cover the face, so such growth may be false. As the precursor lands, a ligand already lets go of much of its hold on the metal, so its binding includes that, and its first barriers aren't those of the whole molecule. Whether a search finds such a form is partly chance, and can make similar precursors' binding differ by over 2 eV. The precursor's carbon has no sink in the model's main runs, so any that stays shuts the face, and limits the growth by assumption. A lack of deposition by the precursor alone, or a window's upper end, is therefore no sign that it's stable. In the other limit, if its carbon can also become graphite with no barrier, which may be too easy, the precursor alone still stops up to 650 °C in rev-vdW-DF2. Other residues, or fragments that don't reach bare C, can still shut the face, so that is no sign of stability either. Near or below the simulated amounts of O*, DFT's layers rebuild the face or react, so their saturation is unsure, and a real face may go on reacting.", "rev-vdW-DF2": 873.0, "optB88-vdW": 898.0, "RPBE": 873.0}]}, {"quantity": "the lowest temperature at which one dose of the precursor by itself leaves a C atom a nm² in broken ligands, in K", "methods_and_checks": ["Our own mean-field simulations of thermal ALD on one face of the film, every 25 °C from 50 to 650 °C, with rate constants from plane-wave DFT: rev-vdW-DF2's structures and vibrations, and each functional's single points. Doses are 10 Pa of the precursor for 2 s and 100 Pa of each co-reactant for 10 s. optB88-vdW is close kin to rev-vdW-DF2, and RPBE has no dispersion, which can give a molecule a false barrier to landing. The model has only the film's own surface and buries free carbon only where a quantity says so, so it can miss the decomposition that ends a real window. It assumes that by-products never return, so that an uphill cycle can run, that a dose of Si or B limits itself, and that just one layer of a compound film can react in a cycle, and mixes freely. It also assumes that H and a co-reactant's own species don't crowd the precursor's, though in DFT's layers they do. Many windows rest on that, so a note gives rev-vdW-DF2's value with shared crowding where it differs. Each cycle has its own list of steps, whose choice can change a carbon-bearing precursor's growth hundreds of times, and decide whether there is any. A full layer can jam, since a step's products need their whole size in it, which can give a false lack of growth. Growth can be very sensitive to those sizes: making one residue 7% smaller cut one cycle's a hundredfold, and giving fragments that differ only in H their own sizes, in place of one, moved some onsets by over 200 K, in several functionals alike. Growth counts as the film's where it's near its composition, the precursor doesn't go on depositing with its residues, and no one foreign solid stays favoured, with over one atom a nm² of its foreign elements on the face, through all the doses (in unlimited growth, the precursor's) of the last cycle, or of most of the last ones where they swing. One usually is after some dose, so a real film may be impure. Growth doesn't count as self-limited where a longer dose of the precursor, or of a co-reactant with Al or Zn, was found to raise the deposit steeply, to several layers. All four functionals put every checked deposition from a halide, a carbonyl or RuO4 too far uphill, by about half of its enthalpy's mean size, so a lack of growth, or etching, may be false even where they agree. This model missed our pass mark against published processes (70% of each outcome right, and temperatures within 50 K, better than guessing their median and 75% in order). So did an earlier version, whose cases guided its changes. It ran at its own doses, on flat faces, and is fitted to no case, but wasn't built blind to any. Growth counted, self-limited or not, at any temperature that the paper tried, unless one foreign solid stayed favoured. The figures are rev-vdW-DF2's. Its new cases are too few for a pass. Of 6 processes that grew the metal, it grew it in 3, but all of those are just old cases with one more dose. In 6 that grew an oxide or a nitride, it grew no metal, but nothing else either. For 7 precursors, its temperatures of decomposition were a mean 219 K from the published ones (42% of the absolute temperature; +162 K with its sign), or 120 K (23%; +40 K) if their carbon can become graphite, against 85 K for guessing their median. Many of the published ones are only upper bounds, and one is disputed. On the old cases, which are no test of the changes, it grew the metal in 19 of the 24 that did (RPBE in 4, and rev-vdW-DF2 in 2 if every adsorbate crowds every other), and wrongly in 3 of the 11 that didn't. It was off by 78 K (16%; +58 K) in 18 lowest reported temperatures of growth, against 47 K for guessing, and by 267 K (50%; +255 K) in 8 of decomposition, or 126 K (24%; +37 K) with graphite, against 86 K. Temperatures outside 50 to 650 °C count as those ends, and without graphite 9 of the 15 precursors didn't decompose below 650 °C. Most of the processes that grew the metal burn the ligands of Ru, Rh or Ir, and none confirms the model's growth from a chloride, or of a silicide or an aluminide. The model also missed our pass mark on published processes for Co, Cu, Ni, Pt, W and four nitrides, with no silicide or aluminide among them. They were listed beforehand, but the model was then changed after runs on closely related cycles, and a few weren't calculated. In rev-vdW-DF2 it grew the metal in 13 of 15 that did (7 if every adsorbate crowds every other, and 4 in RPBE), though two of those were only a Cu precursor's own decomposition. The count stayed at 13 until more of nitrogen's steps were added, which made it 14, but that came after these results had been seen, so the gain is no test. It grew the metal in just 2 of 12 more that had been set aside as poorer tests. It grew a conducting nitride in 2 of 10 that did, and only from 450 °C. Of 28 that gave an oxide, another nitride or nothing, it wrongly grew the conductor in 11 (4 with that crowding), and nothing in 14. With O₂ or O₃ as the only co-reactant, all 12 processes of Co, Cu, Ni and W really gave oxides, but it gave the metal in 7. It was off by a mean 122 K (23% of the absolute temperature; +89 K with its sign) in 11 lowest reported temperatures of growth, most of all on the nitrides, against 79 K for guessing their median. In 11 temperatures of decomposition, many only bounds and none on Cu or Ni, it was off by 264 K (51%; +264 K), or 135 K (26%; +84 K) with graphite, against 66 K. Those figures count as 650 °C the 2 that didn't grow below that, and the 7 that didn't decompose (1 with graphite)."], "members": [{"member": "η₂-CuAl(001)", "note": "Perhaps lower in rev-vdW-DF2, r²SCAN+rVV10, optB88-vdW and RPBE. Any metal from the precursor by itself grows at this compound face's rates, though it would soon cover the face, so such growth may be false. As the precursor lands, a ligand already lets go of much of its hold on the metal, so its binding includes that, and its first barriers aren't those of the whole molecule. Whether a search finds such a form is partly chance, and can make similar precursors' binding differ by over 2 eV. The precursor's carbon has no sink in the model's main runs, so any that stays shuts the face, and limits the growth by assumption. A lack of deposition by the precursor alone, or a window's upper end, is therefore no sign that it's stable. In the other limit, if its carbon can also become graphite with no barrier, which may be too easy, the precursor alone still stops up to 650 °C in rev-vdW-DF2. Other residues, or fragments that don't reach bare C, can still shut the face, so that is no sign of stability either. Near or below the simulated amounts of O*, DFT's layers rebuild the face or react, so their saturation is unsure, and a real face may go on reacting.", "rev-vdW-DF2": 323.0, "r²SCAN+rVV10": 323.0, "optB88-vdW": 323.0, "RPBE": 323.0}, {"member": "θ-CuAl₂(001)", "note": "Perhaps lower in rev-vdW-DF2, r²SCAN+rVV10, optB88-vdW and RPBE. As the precursor lands, a ligand already lets go of much of its hold on the metal, so its binding includes that, and its first barriers aren't those of the whole molecule. Whether a search finds such a form is partly chance, and can make similar precursors' binding differ by over 2 eV. The precursor's carbon has no sink in the model's main runs, so any that stays shuts the face, and limits the growth by assumption. A lack of deposition by the precursor alone, or a window's upper end, is therefore no sign that it's stable. In the other limit, if its carbon can also become graphite with no barrier, which may be too easy, the precursor alone still stops up to 650 °C in rev-vdW-DF2. Other residues, or fragments that don't reach bare C, can still shut the face, so that is no sign of stability either. Near or below the simulated amounts of O*, DFT's layers rebuild the face or react, so their saturation is unsure, and a real face may go on reacting.", "rev-vdW-DF2": 323.0, "r²SCAN+rVV10": 323.0, "optB88-vdW": 323.0, "RPBE": 323.0}, {"member": "θ-CuAl₂(101)", "note": "Perhaps lower in rev-vdW-DF2, r²SCAN+rVV10 and optB88-vdW. Any metal from the precursor by itself grows at this compound face's rates, though it would soon cover the face, so such growth may be false. As the precursor lands, a ligand already lets go of much of its hold on the metal, so its binding includes that, and its first barriers aren't those of the whole molecule. Whether a search finds such a form is partly chance, and can make similar precursors' binding differ by over 2 eV. The precursor's carbon has no sink in the model's main runs, so any that stays shuts the face, and limits the growth by assumption. A lack of deposition by the precursor alone, or a window's upper end, is therefore no sign that it's stable. In the other limit, if its carbon can also become graphite with no barrier, which may be too easy, the precursor alone still stops up to 650 °C in rev-vdW-DF2. Other residues, or fragments that don't reach bare C, can still shut the face, so that is no sign of stability either. Near or below the simulated amounts of O*, DFT's layers rebuild the face or react, so their saturation is unsure, and a real face may go on reacting.", "rev-vdW-DF2": 323.0, "r²SCAN+rVV10": 323.0, "optB88-vdW": 323.0, "RPBE": 373.0}], "agreement": {"margin": 25.0, "all methods but RPBE": {"on_each_member's_sign": {"agree": 3, "disagree": 0}, "on_each_pair's_order": {"agree": 0, "disagree": 0, "too_close_to_tell": 3}}, "all methods": {"on_each_member's_sign": {"agree": 3, "disagree": 0}, "on_each_pair's_order": {"agree": 0, "disagree": 0, "too_close_to_tell": 3}}, "r²SCAN+rVV10 against rev-vdW-DF2": {"on_each_member's_sign": {"agree": 3, "disagree": 0}, "on_each_pair's_order": {"agree": 0, "disagree": 0, "too_close_to_tell": 3}, "mean_difference": 0.0, "mean_absolute_difference_as_percent_of_the_mean_size": 0.0, "mean_absolute_difference_in_changes_between_members_as_percent_of_their_mean_size": null}, "optB88-vdW against rev-vdW-DF2": {"on_each_member's_sign": {"agree": 3, "disagree": 0}, "on_each_pair's_order": {"agree": 0, "disagree": 0, "too_close_to_tell": 3}, "mean_difference": 0.0, "mean_absolute_difference_as_percent_of_the_mean_size": 0.0, "mean_absolute_difference_in_changes_between_members_as_percent_of_their_mean_size": null}, "RPBE against rev-vdW-DF2": {"on_each_member's_sign": {"agree": 3, "disagree": 0}, "on_each_pair's_order": {"agree": 0, "disagree": 0, "too_close_to_tell": 3}, "mean_difference": 16.7, "mean_absolute_difference_as_percent_of_the_mean_size": 5.2, "mean_absolute_difference_in_changes_between_members_as_percent_of_their_mean_size": null}}}, {"quantity": "the width of the film's window of self-limited growth up to 400 °C, in K (25 for each temperature in it)", "methods_and_checks": ["Our own mean-field simulations of thermal ALD on one face of the film, every 25 °C from 50 to 650 °C, with rate constants from plane-wave DFT: rev-vdW-DF2's structures and vibrations, and each functional's single points. Doses are 10 Pa of the precursor for 2 s and 100 Pa of each co-reactant for 10 s. optB88-vdW is close kin to rev-vdW-DF2, and RPBE has no dispersion, which can give a molecule a false barrier to landing. The model has only the film's own surface and buries free carbon only where a quantity says so, so it can miss the decomposition that ends a real window. It assumes that by-products never return, so that an uphill cycle can run, that a dose of Si or B limits itself, and that just one layer of a compound film can react in a cycle, and mixes freely. It also assumes that H and a co-reactant's own species don't crowd the precursor's, though in DFT's layers they do. Many windows rest on that, so a note gives rev-vdW-DF2's value with shared crowding where it differs. Each cycle has its own list of steps, whose choice can change a carbon-bearing precursor's growth hundreds of times, and decide whether there is any. A full layer can jam, since a step's products need their whole size in it, which can give a false lack of growth. Growth can be very sensitive to those sizes: making one residue 7% smaller cut one cycle's a hundredfold, and giving fragments that differ only in H their own sizes, in place of one, moved some onsets by over 200 K, in several functionals alike. Growth counts as the film's where it's near its composition, the precursor doesn't go on depositing with its residues, and no one foreign solid stays favoured, with over one atom a nm² of its foreign elements on the face, through all the doses (in unlimited growth, the precursor's) of the last cycle, or of most of the last ones where they swing. One usually is after some dose, so a real film may be impure. Growth doesn't count as self-limited where a longer dose of the precursor, or of a co-reactant with Al or Zn, was found to raise the deposit steeply, to several layers. All four functionals put every checked deposition from a halide, a carbonyl or RuO4 too far uphill, by about half of its enthalpy's mean size, so a lack of growth, or etching, may be false even where they agree. This model missed our pass mark against published processes (70% of each outcome right, and temperatures within 50 K, better than guessing their median and 75% in order). So did an earlier version, whose cases guided its changes. It ran at its own doses, on flat faces, and is fitted to no case, but wasn't built blind to any. Growth counted, self-limited or not, at any temperature that the paper tried, unless one foreign solid stayed favoured. The figures are rev-vdW-DF2's. Its new cases are too few for a pass. Of 6 processes that grew the metal, it grew it in 3, but all of those are just old cases with one more dose. In 6 that grew an oxide or a nitride, it grew no metal, but nothing else either. For 7 precursors, its temperatures of decomposition were a mean 219 K from the published ones (42% of the absolute temperature; +162 K with its sign), or 120 K (23%; +40 K) if their carbon can become graphite, against 85 K for guessing their median. Many of the published ones are only upper bounds, and one is disputed. On the old cases, which are no test of the changes, it grew the metal in 19 of the 24 that did (RPBE in 4, and rev-vdW-DF2 in 2 if every adsorbate crowds every other), and wrongly in 3 of the 11 that didn't. It was off by 78 K (16%; +58 K) in 18 lowest reported temperatures of growth, against 47 K for guessing, and by 267 K (50%; +255 K) in 8 of decomposition, or 126 K (24%; +37 K) with graphite, against 86 K. Temperatures outside 50 to 650 °C count as those ends, and without graphite 9 of the 15 precursors didn't decompose below 650 °C. Most of the processes that grew the metal burn the ligands of Ru, Rh or Ir, and none confirms the model's growth from a chloride, or of a silicide or an aluminide. The model also missed our pass mark on published processes for Co, Cu, Ni, Pt, W and four nitrides, with no silicide or aluminide among them. They were listed beforehand, but the model was then changed after runs on closely related cycles, and a few weren't calculated. In rev-vdW-DF2 it grew the metal in 13 of 15 that did (7 if every adsorbate crowds every other, and 4 in RPBE), though two of those were only a Cu precursor's own decomposition. The count stayed at 13 until more of nitrogen's steps were added, which made it 14, but that came after these results had been seen, so the gain is no test. It grew the metal in just 2 of 12 more that had been set aside as poorer tests. It grew a conducting nitride in 2 of 10 that did, and only from 450 °C. Of 28 that gave an oxide, another nitride or nothing, it wrongly grew the conductor in 11 (4 with that crowding), and nothing in 14. With O₂ or O₃ as the only co-reactant, all 12 processes of Co, Cu, Ni and W really gave oxides, but it gave the metal in 7. It was off by a mean 122 K (23% of the absolute temperature; +89 K with its sign) in 11 lowest reported temperatures of growth, most of all on the nitrides, against 79 K for guessing their median. In 11 temperatures of decomposition, many only bounds and none on Cu or Ni, it was off by 264 K (51%; +264 K), or 135 K (26%; +84 K) with graphite, against 66 K. Those figures count as 650 °C the 2 that didn't grow below that, and the 7 that didn't decompose (1 with graphite)."], "members": [{"member": "η₂-CuAl(001)", "note": "Any metal from the precursor by itself grows at this compound face's rates, though it would soon cover the face, so such growth may be false. As the precursor lands, a ligand already lets go of much of its hold on the metal, so its binding includes that, and its first barriers aren't those of the whole molecule. Whether a search finds such a form is partly chance, and can make similar precursors' binding differ by over 2 eV. The precursor's carbon has no sink in the model's main runs, so any that stays shuts the face, and limits the growth by assumption. A lack of deposition by the precursor alone, or a window's upper end, is therefore no sign that it's stable. In the other limit, if its carbon can also become graphite with no barrier, which may be too easy, the precursor alone still stops up to 650 °C in rev-vdW-DF2. Other residues, or fragments that don't reach bare C, can still shut the face, so that is no sign of stability either. Near or below the simulated amounts of O*, DFT's layers rebuild the face or react, so their saturation is unsure, and a real face may go on reacting.", "rev-vdW-DF2": 0.0, "r²SCAN+rVV10": 0.0, "optB88-vdW": 0.0, "RPBE": 0.0}, {"member": "θ-CuAl₂(001)", "note": "As the precursor lands, a ligand already lets go of much of its hold on the metal, so its binding includes that, and its first barriers aren't those of the whole molecule. Whether a search finds such a form is partly chance, and can make similar precursors' binding differ by over 2 eV. The precursor's carbon has no sink in the model's main runs, so any that stays shuts the face, and limits the growth by assumption. A lack of deposition by the precursor alone, or a window's upper end, is therefore no sign that it's stable. In the other limit, if its carbon can also become graphite with no barrier, which may be too easy, the precursor alone still stops up to 650 °C in rev-vdW-DF2. Other residues, or fragments that don't reach bare C, can still shut the face, so that is no sign of stability either. Near or below the simulated amounts of O*, DFT's layers rebuild the face or react, so their saturation is unsure, and a real face may go on reacting.", "rev-vdW-DF2": 0.0, "r²SCAN+rVV10": 0.0, "optB88-vdW": 0.0, "RPBE": 0.0}, {"member": "θ-CuAl₂(101)", "note": "Any metal from the precursor by itself grows at this compound face's rates, though it would soon cover the face, so such growth may be false. As the precursor lands, a ligand already lets go of much of its hold on the metal, so its binding includes that, and its first barriers aren't those of the whole molecule. Whether a search finds such a form is partly chance, and can make similar precursors' binding differ by over 2 eV. The precursor's carbon has no sink in the model's main runs, so any that stays shuts the face, and limits the growth by assumption. A lack of deposition by the precursor alone, or a window's upper end, is therefore no sign that it's stable. In the other limit, if its carbon can also become graphite with no barrier, which may be too easy, the precursor alone still stops up to 650 °C in rev-vdW-DF2. Other residues, or fragments that don't reach bare C, can still shut the face, so that is no sign of stability either. Near or below the simulated amounts of O*, DFT's layers rebuild the face or react, so their saturation is unsure, and a real face may go on reacting.", "rev-vdW-DF2": 0.0, "r²SCAN+rVV10": 0.0, "optB88-vdW": 0.0, "RPBE": 0.0}], "agreement": {"margin": 25.0, "all methods but RPBE": {"on_each_member's_sign": {"agree": 0, "disagree": 0, "too_close_to_tell": 3}, "on_each_pair's_order": {"agree": 0, "disagree": 0, "too_close_to_tell": 3}}, "all methods": {"on_each_member's_sign": {"agree": 0, "disagree": 0, "too_close_to_tell": 3}, "on_each_pair's_order": {"agree": 0, "disagree": 0, "too_close_to_tell": 3}}, "r²SCAN+rVV10 against rev-vdW-DF2": {"on_each_member's_sign": {"agree": 0, "disagree": 0, "too_close_to_tell": 3}, "on_each_pair's_order": {"agree": 0, "disagree": 0, "too_close_to_tell": 3}, "mean_difference": 0.0, "mean_absolute_difference_as_percent_of_the_mean_size": null, "mean_absolute_difference_in_changes_between_members_as_percent_of_their_mean_size": null}, "optB88-vdW against rev-vdW-DF2": {"on_each_member's_sign": {"agree": 0, "disagree": 0, "too_close_to_tell": 3}, "on_each_pair's_order": {"agree": 0, "disagree": 0, "too_close_to_tell": 3}, "mean_difference": 0.0, "mean_absolute_difference_as_percent_of_the_mean_size": null, "mean_absolute_difference_in_changes_between_members_as_percent_of_their_mean_size": null}, "RPBE against rev-vdW-DF2": {"on_each_member's_sign": {"agree": 0, "disagree": 0, "too_close_to_tell": 3}, "on_each_pair's_order": {"agree": 0, "disagree": 0, "too_close_to_tell": 3}, "mean_difference": 0.0, "mean_absolute_difference_as_percent_of_the_mean_size": null, "mean_absolute_difference_in_changes_between_members_as_percent_of_their_mean_size": null}}}]}